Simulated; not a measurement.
{"material": "P6₃/mcm Zr₅Al₃C(10-10) on Fdd2 Ag₂O₃(110)", "family": "metals on semiconductors and insulators", "design": {"substrate": "Ag2O3", "film": "Zr5Al3C", "fit": 1}, "method": "Our DFT code. r²SCAN+rVV10 with PAW at 480 eV and a dipole correction, on two stoichiometric slabs that meet at one interface, in vacuum. A metal's slab is about 12 Å thick, and another's about 18 to 22 Å, or less in the densest crystals. The learned potential PET-MAD, with D3, thins the strained film, relaxes each slab's far face, and searches the placings of a few stored endings. It moves a magnetic metal, and some other magnets, only as a whole, and those thin as a usual metal does. For up to three pairs of endings, DFT then relaxes up to 6 Å on each side of the interface, with the rest of the film rigid, and the same atoms of each slab alone. The values are those of the pair with the highest work of separation less the cost of its two cuts, which is the potential's less what the bare slabs gain in DFT. Band edges are the unstrained bulk crystals' in HSE06, plus spin–orbit shifts from r²SCAN in VASP where an element is as heavy as Cu (in a magnet, only with Se, Br, Te or I). They are lined up by the atoms' potentials in each slab's middle, and followed to the interface along any field there. Where a metal's carriers enter r²SCAN's own bands, they are read just behind the relaxed atoms. The crystals were relaxed once beforehand in VASP's r²SCAN+rVV10, and PET-MAD ranked their faces.", "check_against_measurements": {"summary": "The barriers were compared with published measurements on 249 pairs, whatever face was measured and with a pair's two barriers related by its measured gap, and were 0.45 eV off for electrons and 0.53 for holes (root mean square), with the largest misses on wide gaps. Their differences between two substrates under one metal beat predicting none, though for electrons only narrowly without the gaps of over 5 eV, but those between two metals on one substrate didn't: they were 0.44 eV off against 0.38, though 70% of those measured at 0.2 eV or more had the right sign. The works were compared with those of 62 pairs, mostly from liquid drops on ceramics or glass and then raised by 28% (the median by which the solid metals' calculated surface energies exceed their liquids' measured surface tensions), and were 0.76 J/m² too high on average, most of all on nitrides, SiC and diamond, and their differences were worse than predicting none (1.04 against 0.54 J/m²). The dipole is unchecked. Where two metals' barriers were calculated to differ by 0.65 eV or more, the measured difference was typically a third of that, so a ranking of metals is the calculation's, and may not hold in real contacts. The 25 electron barriers that were calculated at 0.6 eV or less, with 1.5 eV or more for holes, were 0.5 eV too low on average. About a fifth of the library was added after this comparison: most of its magnets, ordered alloys and semimetals, every crystal of over 24 atoms, and those with Pr, Nd or a noble gas. Eleven electron barriers with those metals, seven of them Cr's, were then 0.77 eV off, or 0.43 without Cr on BN, which was 2.2 eV too low. Three more were stopped unfinished.", "properties": {"electron barrier": {"bar": "missed, with an error in a change of substrate of 0.63 eV, against a bar of 0.40 and 1.31 for predicting no change", "least_change_taken_as_resolved": "0.65 eV"}, "hole barrier": {"bar": "missed, with an error in a change of substrate of 0.80 eV, against a bar of 0.40 and 1.71 for predicting no change", "least_change_taken_as_resolved": "0.8 eV"}}, "failed": {"a barrier's change between two metals on one substrate": "an error of 0.44 eV, against a bar of 0.40 and 0.38 for predicting no change", "work of separation": "an error in a change of 1.04 J/m², against a bar of 0.45 and 0.54 for predicting no change"}}, "known_limit": "Against measurements of liquid metals on crystals with a gap, this method's works of separation did worse than predicting no change. They are those of ideal, clean faces, and can be many times the measured ones, above all on diamond, SiC and nitrides. Our DFT code often warns that a k-mesh, which is shifted off Γ, lacks the crystal's symmetry. For 107 bulk crystals with that warning, the HSE06 gaps were within 0.1 eV of VASP's. Its effect on the slabs is untested.", "no_result": "In the learned potential PET-MAD the two crystals' atoms mix at once, so the search found no abrupt interface.", "run_times": ["r²SCAN+rVV10 potentials and edges of a bulk crystal in our DFT code (10 atoms): 10 s on 16 vCPUs (Intel Xeon).", "HSE06 band edges of a bulk crystal in our DFT code (10 atoms): 29 s on 16 vCPUs (Intel Xeon)."]}